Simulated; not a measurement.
{"formula": "Fr3RhCl6", "space_group": "C2/m", "property": "Bader charges", "method": {"name": "r²SCAN+rVV10, with Bader's analysis of the density", "program": "our DFT code", "known_error": "In our tests on over 100 crystals, our DFT code's and VASP's mean charges of an element differed by 0.01 e in the median, and by about 0.3 e at most, in perchlorates, where our DFT code's match a calculation with all the electrons."}, "notes": ["A Bader charge is not an oxidation state: in a salt it's usually smaller, and in an alloy it also counts how the atoms share the space.", "Our own script averages the atoms' charges, and gives any maximum of the density on a bond between two like atoms of a non-metal or metalloid to those atoms.", "The values leave out spin–orbit coupling.", "The remaining notes are on the crystal's structure and ground state.", "Nearly all the compounds of Fr from which the hull is built are copies of like elements' compounds, so a missing competing phase is likelier than usual.", "In our tests on compounds of Rh, Ir, Pd, Pt or Au with oxygen or a halogen, the gap in r²SCAN+rVV10 was typically 30 to 50% narrower than HSE06's, which may itself be too wide."], "structure": {"cell": {"a": 13.254, "b": 7.564, "c": 8.145, "beta": 123.23}, "sites": [["Fr", "2a", 0, 0, 0], ["Fr", "4i", 0.2393, 0, 0.7405], ["Rh", "2d", 0, 0.5, 0.5], ["Cl", "4i", 0.2958, 0, 0.24], ["Cl", "8j", 0.0382, 0.2814, 0.3363]], "relaxed_in": "r²SCAN+rVV10", "starting_structure": "a guess, made by putting other elements into another crystal's structure, with its cell estimated from like compounds, by learned potentials and a fit to DFT's volumes"}, "values": {"mean_charges_e": {"Fr": 0.88, "Rh": 1.04, "Cl": -0.62}, "mean_basin_volumes_Å3": {"Fr": 44.0, "Rh": 13.2, "Cl": 32.3}}, "ground_state": {"method": "r²SCAN+rVV10", "program": "our DFT code", "energy_above_hull_meV_per_atom": 36, "magnetic_order": "none"}, "run_times": {"this_property": ["Our DFT code, r²SCAN+rVV10 single point with Bader charges (10 atoms, 120 k-points): 38 s on 16 vCPUs (Intel Xeon)."]}}